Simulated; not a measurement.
{"reaction": "Ti(CH3)2I2 + Al(CH3)3 → Ti(CH3)3I + Al(CH3)2I", "what": "Exchange of ligands in the gas: I on Ti changes places with CH3 on the Al of Al(CH3)3.", "about": "One reaction of two uncharged molecules in the gas. The first is a precursor for atomic layer or chemical vapour deposition, a fragment of one or the product of its earlier exchanges, and the other a co-reactant, etchant, by-product or radical that it may meet. Such reactions run where doses overlap, and are only analogues of those on a surface. The reaction was listed by rule, so the same pair may react faster in another way, and its molecules may never have been made. Each is taken as a monomer, though some, such as BH3 and many of Al's, dimerise. Formulas show which atoms are joined, and no multiple bonds.", "method": {"program": "PySCF 2.15.1, in Gaussian basis sets with density fitting. Elements beyond Kr have scalar-relativistic core potentials, and lighter ones no relativity.", "search": "The learned potential OrbMol-v2 searched each molecule's shapes, conformers and spins. It sought the path from random guesses with the bonds half made, and by drawing the free molecules together, and followed each saddle down on both sides. Isomers of one complex are taken to interconvert freely.", "structures": "The lowest few forms of each molecule and the lowest path's saddles were relaxed in ωB97X-D3(BJ), in def2-TZVP with def2-SVP on C and H. So were that path's intermediates, and the reactants' complex and the deepest one where the potential binds them by over 34 kJ/mol, in one whole spin. That functional also gave the harmonic vibrations (by finite differences), the dipoles, the Mayer bond orders and the Hirshfeld charges, whose free atoms are spherical, spin-restricted Hartree–Fock ones.", "energies": "Single points on those structures in def2-TZVPD, with no counterpoise correction. ωB97M-V is the main method, and each molecule has the spin that is lowest in it. Open shells are unrestricted, and so is a singlet saddle, pair's complex or molecule with a partly filled d shell, where ωB97X-D3(BJ) finds that lower. Those states were tested for stability only in that functional, from which the others start. The d⁰ molecules of Cr, Ru and Os were tested too, unless a doubt says otherwise, but are taken as open shells only where all four functionals prefer that by 8 kJ/mol or more, since exact exchange favours it. Other singlet molecules are restricted and untested. r²SCAN has no exact exchange, and usually puts barriers too low. Spin–orbit coupling is left out, but for the levels of free O, OH and halogen atoms, which are from separate first-order PBE0 runs in our DFT code.", "CCSD(T)": "On restricted Hartree–Fock orbitals with a frozen core, in def2-TZVPP, plus MP2's change on going to def2-QZVPP. It isn't extrapolated to a complete basis. Transition metals' outer s and p shells, and the d shells of Ga to Br and In to I, are correlated in these valence bases with no counterpoise correction, which overbinds their saddles and complexes (by up to 26 kJ/mol, or 39%, in a few tests in MP2).", "thermal_terms": "Ideal gases at 1 bar, of rigid rotors with unscaled harmonic vibrations, each in one conformer. The entropy of modes under about 100 cm⁻¹ is damped by Grimme's formula. All the methods share these terms.", "rates": "Transition-state theory from the free reactants over each saddle, with Eckart's tunnelling. That is in series with their meeting, as hard spheres 5 Å across, and with the products' parting, by detailed balance with such a meeting (or for a single product, with its falling apart at kT/h). They're forward rates, in the limit of high pressure, with any complex in a steady state. An error of 10 kJ/mol changes one eightfold at 300 °C. The shared entropies' error can be tenfold too, and isn't in the spread."}, "known_errors": ["Against measurements on small molecules, ωB97M-V missed three of our five marks. Its reaction enthalpies are off by 7 kJ/mol on average (8%) in 27 cases with no transition metal, which passed, and by 20 (24%) in 14 with one, which missed. Its 16 rates of abstraction are off threefold on average, which passed. Its 12 other rates are off twentyfold, and their changes between like cases by 106%, which missed. The worst are its only two of transition metals: Ti(NMe2)4 with NH3 is ten million times too slow, for no known reason, and Fe(CO)4 with H2, which changes spin, 20,000 times too fast. Its 20 activation energies are off by 7 kJ/mol (42%), which missed. In that order CCSD(T), which lacks that Ti case, is off by 6%, 16%, elevenfold, eightfold and 21%. Four more cases have no calculated rate. Nearly all the rates are of silanes and germanes, and none is of Mo, W, Ru, Rh or Ir, nor of an exchange between centres, a silylation, an addition to an oxo or a transfer of O.", "In 47 random cases with a rate, most of them small, a separate search from other random starts gave one over ten times higher in 1 (2%), by 300,000 times, and over ten times lower in 2.", "DFT refines only the potential's lowest saddle for a stage, unless that fails. "], "molecules": {"Ti(CH3)2I2": {"spin": "singlet", "reacting_bonds": ["Ti–I 2.53 Å, order 1.17"], "dipole_D": 2.05, "symmetry_number": 2}, "Al(CH3)3": {"spin": "singlet", "reacting_bonds": ["Al–C 1.96 Å, order 1.05"], "dipole_D": 0.01, "symmetry_number": 6}, "Ti(CH3)3I": {"spin": "singlet", "reacting_bonds": ["Ti–C 2.04 Å, order 1.15"], "dipole_D": 2.23, "symmetry_number": 3}, "Al(CH3)2I": {"spin": "singlet", "reacting_bonds": ["Al–I 2.47 Å, order 1.13"], "charges_e": ["Al +0.53"], "dipole_D": 2.25, "symmetry_number": 2}}, "reaction_enthalpy_at_298_K_kJ_mol": {"ωB97M-V": 12.5, "PW6B95-D3(BJ)": 20.9, "PBE0-D3(BJ)": 17.6, "r²SCAN-D4": 21.0, "CCSD(T)": 24.4, "range": "11.9 kJ/mol, 62% of their mean size", "signs": "agree"}, "of_which_zero_point_kJ_mol": -2.8, "reaction_entropy_at_298_K_J_mol_K": 16.6, "ωB97M-V_reaction_free_energy_at_1_bar_kJ_mol": {"100 °C": 6.4, "200 °C": 4.8, "300 °C": 3.2, "400 °C": 1.6}, "paths": [{"whole_spin": "singlet", "tries": 152, "path": "The lowest found. A lower one may exist.", "stages": [{"saddle_between": "an intermediate with both the old and the new bonds and the products' complex, by descents in DFT", "imaginary_mode_cm-1": "495i", "enthalpy_over_the_free_reactants_at_298_K_kJ_mol": {"ωB97M-V": 17.3, "PW6B95-D3(BJ)": 11.3, "PBE0-D3(BJ)": 12.0, "r²SCAN-D4": 24.0, "range": "12.7 kJ/mol, 79% of their mean size", "signs": "agree"}, "of_which_zero_point_kJ_mol": 8.1, "entropy_at_298_K_J_mol_K": -194.9, "parting": ["Ti–I 2.95 Å, order 0.54", "Al–C 2.16 Å, order 0.60"], "forming": ["Ti–C 2.24 Å, order 0.73", "Al–I 2.68 Å, order 0.66"], "charge_on_the_first_reactants_atoms_e": -0.03, "structure_Å": "Ti 0.00 0.00 0.00; C -1.45 0.09 1.43; H -2.45 0.15 0.97; H -1.38 -0.80 2.06; H -1.28 0.99 2.06; C -1.03 1.20 -1.30; H -0.45 1.31 -2.23; H -1.99 0.69 -1.52; H -1.24 2.19 -0.87; I 1.88 -0.73 2.15; I 0.08 -2.20 -1.27; Al 3.25 1.42 1.33; C 1.63 1.54 -0.08; H 1.18 1.74 0.90; H 2.17 0.62 -0.34; H 1.60 2.33 -0.83; C 3.14 2.81 2.69; H 3.79 2.57 3.55; H 2.11 2.93 3.08; H 3.46 3.78 2.29; C 4.91 0.83 0.48; H 4.75 -0.02 -0.21; H 5.64 0.50 1.23; H 5.37 1.64 -0.10"}], "lowest_complexes_found": [{"what": "the products' complex", "enthalpy_over_the_free_reactants_at_298_K_kJ_mol": {"ωB97M-V": -49.3, "PW6B95-D3(BJ)": -47.5, "PBE0-D3(BJ)": -47.2, "r²SCAN-D4": -26.4, "range": "22.9 kJ/mol, 54% of their mean size", "signs": "agree"}, "entropy_at_298_K_J_mol_K": -170.9, "parting": ["Ti–I 2.86 Å, order 0.55", "Al–C 4.44 Å, order 0.00"], "forming": ["Ti–C 2.03 Å, order 1.19", "Al–I 2.62 Å, order 0.64"], "other_bonds_between_the_two": ["I–Al 2.64 Å, order 0.59"], "charge_on_the_first_reactants_atoms_e": 0.09}, {"what": "the reactants' complex", "enthalpy_over_the_free_reactants_at_298_K_kJ_mol": {"ωB97M-V": -27.6, "PW6B95-D3(BJ)": -31.1, "PBE0-D3(BJ)": -31.2, "r²SCAN-D4": -24.7, "range": "6.5 kJ/mol, 23% of their mean size", "signs": "agree"}, "entropy_at_298_K_J_mol_K": -163.4, "parting": ["Ti–I 2.58 Å, order 1.00", "Al–C 1.97 Å, order 1.04"], "forming": ["Ti–C 4.04 Å, order 0.02", "Al–I 2.91 Å, order 0.27"], "charge_on_the_first_reactants_atoms_e": 0.23}]}], "rates": {"°C": [100, 200, 300, 400], "log10_rate_constant_cm3_per_molecule_and_s": {"ωB97M-V": [-18.9, -18.2, -17.7, -17.4], "PW6B95-D3(BJ)": [-18.2, -17.6, -17.2, -16.9], "PBE0-D3(BJ)": [-18.3, -17.7, -17.3, -17.0], "r²SCAN-D4": [-19.9, -19.0, -18.4, -17.9], "range": [1.7, 1.4, 1.2, 1.0]}, "ωB97M-V_log10_chance_per_collision": [-9.4, -8.7, -8.3, -7.9], "ωB97M-V_limited_at_300_°C_by": "a saddle", "ωB97M-V_tunnelling_factor_at_the_highest_saddle": [1.2, 1.1, 1.1, 1.1]}, "doubts": ["Some of these results are doubtful; see the notes after them."], "notes_on_the_results": {"doubts": ["DFT didn't confirm the potential's lowest saddle for a stage of the singlet path, so the one given is from its next, which was up to 39 kJ/mol higher.", "In DFT the singlet path stops at an intermediate, and the rest of the way wasn't followed, so a higher saddle may have been missed."]}, "run_times": ["search over shapes, conformers and spins, with the learned potential OrbMol-v2, 4 runs (10 to 14 atoms): 20 to 39 s each on 4 vCPUs (AMD EPYC).", "ωB97X-D3(BJ) relaxations and vibrations, and single points in four functionals, in PySCF, 2 runs (11 to 14 atoms): 342 to 609 s each on 8 vCPUs (AMD EPYC).", "ωB97X-D3(BJ) relaxations and vibrations, and single points in four functionals, in PySCF, 2 runs (10 to 13 atoms): 277 to 320 s each on 4 vCPUs (AMD EPYC).", "search for a reaction's path, with the learned potential OrbMol-v2, 2 runs (24 atoms): 918 to 1,131 s each on 16 vCPUs (AMD EPYC).", "ωB97X-D3(BJ) saddle search and vibrations, and single points in four functionals, in PySCF (24 atoms): 13,359 s on 16 vCPUs (AMD EPYC).", "ωB97X-D3(BJ) relaxation of a complex, its vibrations, and single points in four functionals, in PySCF, 2 runs (24 atoms): 2,148 to 2,329 s each on 16 vCPUs (AMD EPYC).", "CCSD(T) in a triple-zeta basis, and MP2 in that and a quadruple-zeta one, in PySCF, 2 runs (11 to 14 atoms): 1,765 to 1,803 s each on 16 vCPUs (AMD EPYC).", "CCSD(T) in a triple-zeta basis, and MP2 in that and a quadruple-zeta one, in PySCF, 2 runs (10 to 13 atoms): 258 to 398 s each on 8 vCPUs (AMD EPYC)."]}